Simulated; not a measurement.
{"formula": "Be2B24C", "space_group": "C222", "property": "band gap", "method": {"name": "HSE06, without phonons or spin–orbit coupling, but for the values that name the coupling", "program": "dft", "known_error": "In our tests on 150 semiconductors to which it gave 1 to 4 eV, HSE06 missed the measured gap by 0.3 eV on average, and was up to about 1 eV too narrow in ionic ones."}, "notes": ["Coordinates of k are in the reciprocal axes of the conventional cell."], "values": {"band_gap_eV": 3.25, "gap_type": "direct", "valence_top_at": "zone-boundary point k = (0, 1, 0.5)", "conduction_bottom_at": "zone-boundary point k = (0, 1, 0.5)", "least_direct_gap_eV": 3.25, "band_gap_with_spin_orbit_eV": 3.25}, "structure": {"cell": {"a": 12.26, "b": 12.416, "c": 5.053}, "sites": [["Be", "2a", 0, 0, 0], ["Be", "2c", 0.5, 0, 0.5], ["Be", "4k", 0.25, 0.25, 0.645], ["B", "8l", 0.0053, 0.252, 0.3341], ["B", "8l", 0.0443, 0.1362, 0.1506], ["B", "8l", 0.044, 0.3696, 0.1561], ["B", "8l", 0.0959, 0.1817, 0.8363], ["B", "8l", 0.0957, 0.3251, 0.8392], ["B", "8l", 0.1279, 0.0439, 0.3443], ["B", "8l", 0.1293, 0.2519, 0.1293], ["B", "8l", 0.135, 0.4555, 0.3484], ["B", "8l", 0.1731, 0.0927, 0.6626], ["B", "8l", 0.1802, 0.4075, 0.6658], ["B", "8l", 0.2477, 0.0054, 0.1647], ["B", "8l", 0.2478, 0.1258, 0.375], ["C", "4k", 0.25, 0.25, 0.2649]], "relaxed_in": "r²SCAN", "starting_structure": "a guess, made by putting other elements into another crystal's structure, and relaxing or resizing it with learned potentials"}, "ground_state": {"method": "r²SCAN", "program": "dft", "energy_above_hull_meV_per_atom": 0, "band_gap_eV": 2.71, "magnetic_order": "none"}, "notes_on_the_results": {"notes": ["Spin–orbit coupling doesn't change the gap in r²SCAN on this structure, and so is taken not to change HSE06's.", "The remaining notes are on the crystal's structure and ground state.", "The crystal's relaxation began in space group C2 with 54 atoms in the primitive cell, and ended within 0.03 Å of the higher symmetry of space group C222."]}, "run_times": {"this_property": ["HSE06 single point with band energies (54 atoms, 36 k-points, bands at 5 k-points): 78 s on 16 vCPUs (Intel Xeon).", "r²SCAN+SOC single point with band energies (54 atoms, 24 k-points, with a search for the band edges over many further k-points): 2.3 min on 16 vCPUs (Intel Xeon).", "Together these used 57 vCPU-minutes.", "Of these, the runs added for a study of the band edges with spin–orbit coupling (methods run: r²SCAN+SOC) used 36 vCPU-minutes.", "A calculation may also rest on runs that weren't added for it."]}}